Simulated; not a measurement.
{"reaction": "Nb(CH3O)2Cl3 + CH3OH → Nb(CH3O)3Cl2 + HCl", "what": "Protolysis in the gas: the CH3O of CH3OH takes the place of Cl on Nb, and that leaves with its H.", "about": "One reaction of two uncharged molecules in the gas. The first is a precursor for atomic layer or chemical vapour deposition, a fragment of one or the product of its earlier exchanges, and the other a co-reactant, etchant, by-product or radical that it may meet. Such reactions run where doses overlap, and are only analogues of those on a surface. The reaction was listed by rule, so the same pair may react faster in another way, and its molecules may never have been made. Each is taken as a monomer, though some, such as BH3 and many of Al's, dimerise. Formulas show which atoms are joined, and no multiple bonds.", "method": {"program": "PySCF 2.15.1, in Gaussian basis sets with density fitting. Elements beyond Kr have scalar-relativistic core potentials, and lighter ones no relativity.", "search": "The learned potential OrbMol-v2 searched each molecule's shapes, conformers and spins. It sought the path from random guesses with the bonds half made, and by drawing the free molecules together, and followed each saddle down on both sides. Isomers of one complex are taken to interconvert freely.", "structures": "The lowest few forms of each molecule and the lowest path's saddles were relaxed in ωB97X-D3(BJ), in def2-TZVP with def2-SVP on C and H. So were that path's intermediates, and the reactants' complex and the deepest one where the potential binds them by over 34 kJ/mol, in one whole spin. That functional also gave the harmonic vibrations (by finite differences), the dipoles, the Mayer bond orders and the Hirshfeld charges, whose free atoms are spherical, spin-restricted Hartree–Fock ones.", "energies": "Single points on those structures in def2-TZVPD, with no counterpoise correction. ωB97M-V is the main method, and each molecule has the spin that is lowest in it. Open shells are unrestricted, and so is a singlet saddle, pair's complex or molecule with a partly filled d shell, where ωB97X-D3(BJ) finds that lower. Those states were tested for stability only in that functional, from which the others start. The d⁰ molecules of Cr, Ru and Os were tested too, unless a doubt says otherwise, but are taken as open shells only where all four functionals prefer that by 8 kJ/mol or more, since exact exchange favours it. Other singlet molecules are restricted and untested. r²SCAN has no exact exchange, and usually puts barriers too low. Spin–orbit coupling is left out, but for the levels of free O, OH and halogen atoms, which are from separate first-order PBE0 runs in our DFT code.", "CCSD(T)": "On restricted Hartree–Fock orbitals with a frozen core, in def2-TZVPP, plus MP2's change on going to def2-QZVPP. It isn't extrapolated to a complete basis. Transition metals' outer s and p shells, and the d shells of Ga to Br and In to I, are correlated in these valence bases with no counterpoise correction, which overbinds their saddles and complexes (by up to 26 kJ/mol, or 39%, in a few tests in MP2).", "thermal_terms": "Ideal gases at 1 bar, of rigid rotors with unscaled harmonic vibrations, each in one conformer. The entropy of modes under about 100 cm⁻¹ is damped by Grimme's formula. All the methods share these terms.", "rates": "Transition-state theory from the free reactants over each saddle, with Eckart's tunnelling. That is in series with their meeting, as hard spheres 5 Å across, and with the products' parting, by detailed balance with such a meeting (or for a single product, with its falling apart at kT/h). They're forward rates, in the limit of high pressure, with any complex in a steady state. An error of 10 kJ/mol changes one eightfold at 300 °C. The shared entropies' error can be tenfold too, and isn't in the spread."}, "known_errors": ["Against measurements on small molecules, ωB97M-V missed three of our five marks. Its reaction enthalpies are off by 7 kJ/mol on average (8%) in 27 cases with no transition metal, which passed, and by 20 (24%) in 14 with one, which missed. Its 16 rates of abstraction are off threefold on average, which passed. Its 12 other rates are off twentyfold, and their changes between like cases by 106%, which missed. The worst are its only two of transition metals: Ti(NMe2)4 with NH3 is ten million times too slow, for no known reason, and Fe(CO)4 with H2, which changes spin, 20,000 times too fast. Its 20 activation energies are off by 7 kJ/mol (42%), which missed. In that order CCSD(T), which lacks that Ti case, is off by 6%, 16%, elevenfold, eightfold and 21%. Four more cases have no calculated rate. Nearly all the rates are of silanes and germanes, and none is of Mo, W, Ru, Rh or Ir, nor of an exchange between centres, a silylation, an addition to an oxo or a transfer of O.", "In 47 random cases with a rate, most of them small, a separate search from other random starts gave one over ten times higher in 1 (2%), by 300,000 times, and over ten times lower in 2.", "DFT refines only the potential's lowest saddle for a stage, unless that fails. "], "molecules": {"Nb(CH3O)2Cl3": {"spin": "singlet", "reacting_bonds": ["Nb–Cl 2.34 Å, order 0.92"], "charges_e": ["Nb +0.82"], "dipole_D": 1.23, "symmetry_number": 2}, "CH3OH": {"spin": "singlet", "reacting_bonds": ["H–O 0.96 Å, order 0.98"], "dipole_D": 1.78, "symmetry_number": 1}, "Nb(CH3O)3Cl2": {"spin": "singlet", "reacting_bonds": ["Nb–O 1.85 Å, order 1.05"], "charges_e": ["Nb +0.89"], "dipole_D": 2.0, "symmetry_number": 1}, "HCl": {"spin": "singlet", "reacting_bonds": ["H–Cl 1.28 Å, order 0.99"], "dipole_D": 1.26, "symmetry_number": 1}}, "reaction_enthalpy_at_298_K_kJ_mol": {"ωB97M-V": -11.4, "PW6B95-D3(BJ)": -2.4, "PBE0-D3(BJ)": -2.2, "r²SCAN-D4": -6.8, "CCSD(T)": -10.1, "range": "9.2 kJ/mol, of values near zero", "signs": "agree"}, "of_which_zero_point_kJ_mol": -10.4, "reaction_entropy_at_298_K_J_mol_K": -14.3, "ωB97M-V_reaction_free_energy_at_1_bar_kJ_mol": {"100 °C": -5.8, "200 °C": -4.0, "300 °C": -2.3, "400 °C": -0.7}, "paths": [{"whole_spin": "singlet", "tries": 208, "path": "The lowest found. A lower one may exist.", "stages": [{"saddle_between": "the reactants' complex and the products' complex, by descents on the potential, whose saddle is like this one", "imaginary_mode_cm-1": "288i", "enthalpy_over_the_free_reactants_at_298_K_kJ_mol": {"ωB97M-V": -7.1, "PW6B95-D3(BJ)": 0.9, "PBE0-D3(BJ)": -2.3, "r²SCAN-D4": -12.7, "range": "13.6 kJ/mol, of values near zero", "signs": "too near zero to tell"}, "of_which_zero_point_kJ_mol": -7.0, "entropy_at_298_K_J_mol_K": -167.5, "parting": ["Nb–Cl 2.92 Å, order 0.39", "H–O 1.48 Å, order 0.17"], "forming": ["Nb–O 2.00 Å, order 0.69", "H–Cl 1.39 Å, order 0.73"], "charge_on_the_first_reactants_atoms_e": 0.05, "structure_Å": "Nb 0.00 0.00 0.00; C -1.21 -0.73 2.76; H -0.66 -1.07 3.65; H -1.81 -1.56 2.35; H -1.88 0.11 3.03; O -0.29 -0.30 1.79; C 0.70 3.00 -0.40; H 0.33 2.96 -1.44; H 1.73 3.37 -0.38; H 0.06 3.68 0.19; O 0.66 1.72 0.18; Cl -1.47 -1.82 -0.41; Cl 1.93 -1.11 -0.50; Cl -2.48 1.54 0.11; C -1.05 -0.04 -2.95; H -0.35 -0.87 -3.16; H -1.04 0.66 -3.79; H -2.06 -0.46 -2.82; O -0.65 0.66 -1.78; H -1.78 1.29 -1.06"}], "lowest_complexes_found": [{"what": "the reactants' complex", "enthalpy_over_the_free_reactants_at_298_K_kJ_mol": {"ωB97M-V": -83.0, "PW6B95-D3(BJ)": -72.2, "PBE0-D3(BJ)": -70.2, "r²SCAN-D4": -72.7, "range": "12.8 kJ/mol, 17% of their mean size", "signs": "agree"}, "entropy_at_298_K_J_mol_K": -155.5, "parting": ["Nb–Cl 2.41 Å, order 0.90", "H–O 0.97 Å, order 0.92"], "forming": ["Nb–O 2.31 Å, order 0.32", "H–Cl 2.41 Å, order 0.04"], "charge_on_the_first_reactants_atoms_e": -0.16}]}], "rates": {"°C": [100, 200, 300, 400], "log10_rate_constant_cm3_per_molecule_and_s": {"ωB97M-V": [-14.2, -14.3, -14.3, -14.2], "PW6B95-D3(BJ)": [-15.3, -15.1, -15.0, -14.9], "PBE0-D3(BJ)": [-14.9, -14.8, -14.7, -14.6], "r²SCAN-D4": [-13.4, -13.6, -13.8, -13.8], "range": [1.9, 1.5, 1.2, 1.1]}, "ωB97M-V_log10_chance_per_collision": [-4.8, -4.9, -5.0, -5.0], "ωB97M-V_limited_at_300_°C_by": "a saddle", "ωB97M-V_tunnelling_factor_at_the_highest_saddle": [1.0, 1.0, 1.0, 1.0]}, "run_times": ["search over shapes, conformers and spins, with the learned potential OrbMol-v2, 4 runs (2 to 18 atoms): 10 to 89 s each on 4 vCPUs (AMD EPYC, Intel Xeon).", "ωB97X-D3(BJ) relaxations and vibrations, and single points in four functionals, in PySCF (14 atoms): 2,437 s on 8 vCPUs (Intel Xeon).", "ωB97X-D3(BJ) relaxations and vibrations, and single points in four functionals, in PySCF, 2 runs (2 to 6 atoms): 8 to 31 s each on 4 vCPUs (AMD EPYC).", "ωB97X-D3(BJ) relaxations and vibrations, and single points in four functionals, in PySCF (18 atoms): 2,709 s on 16 vCPUs (AMD EPYC).", "search for a reaction's path, with the learned potential OrbMol-v2, 2 runs (20 atoms): 393 to 876 s each on 16 vCPUs (AMD EPYC, Intel Xeon).", "ωB97X-D3(BJ) saddle search and vibrations, and single points in four functionals, in PySCF (20 atoms): 1,194 s on 16 vCPUs (AMD EPYC).", "ωB97X-D3(BJ) relaxation of a complex, its vibrations, and single points in four functionals, in PySCF (20 atoms): 2,444 s on 16 vCPUs (AMD EPYC).", "CCSD(T) in a triple-zeta basis, and MP2 in that and a quadruple-zeta one, in PySCF, 2 runs (14 to 18 atoms): 3,486 to 6,506 s each on 32 vCPUs (AMD EPYC, Intel Xeon).", "CCSD(T) in a triple-zeta basis, and MP2 in that and a quadruple-zeta one, in PySCF, 2 runs (2 to 6 atoms): 4 to 21 s each on 4 vCPUs (AMD EPYC)."]}